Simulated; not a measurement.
{"material": "Fm-3m NdS(100) on I4/mcm Ba₃TiS₅(001)", "family": "metals on semiconductors and insulators", "design": {"substrate": "Ba3TiS5", "film": "NdS", "fit": 1}, "method": "One abrupt interface between two stoichiometric slabs in vacuum, at 0 K, with the film strained to the substrate. Indices are on the axes of each space group's standard setting. Each crystal was relaxed beforehand in r²SCAN+rVV10 in VASP. The learned potential PET-MAD ranked its faces and endings, and with D3 chose the arrangement, and but for magnetic metals and some other magnets set the film's thinning and inner displacements and each slab's far face, which DFT holds as they are. r²SCAN+rVV10 in our DFT code (PAW, 480 eV, dipole correction) relaxed up to 6 Å on each side of the interface, and the same atoms of each slab alone, for up to three pairs of endings. The values are those of the pair with the highest work of separation less the cost of its two cuts, which is the potential's less what the bare slabs gain in DFT. Band edges are those of the unstrained bulk crystals in HSE06, plus any spin–orbit shift from r²SCAN in VASP, lined up by the atoms' potentials in each slab's middle, and followed to the interface along any field there.", "check_against_measurements": {"summary": "The barriers were compared with published measurements on 249 pairs, whatever face was measured and with a pair's two barriers related by its measured gap, and were 0.45 eV off for electrons and 0.53 for holes (root mean square), with the largest misses on wide gaps. Their differences between two substrates under one metal beat predicting none, though for electrons only narrowly without the gaps of over 5 eV, but those between two metals on one substrate didn't: they were 0.44 eV off against 0.38, though 70% of those measured at 0.2 eV or more had the right sign. The works were compared with those of 62 pairs, mostly from liquid drops on ceramics or glass and then raised by 28% (the median by which the solid metals' calculated surface energies exceed their liquids' measured surface tensions), and were 0.76 J/m² too high on average, most of all on nitrides, SiC and diamond, and their differences were worse than predicting none (1.04 against 0.54 J/m²). The dipole is unchecked. Where two metals' barriers were calculated to differ by 0.65 eV or more, the measured difference was typically a third of that, so a ranking of metals is the calculation's, and may not hold in real contacts. The 25 electron barriers that were calculated at 0.6 eV or less, with 1.5 eV or more for holes, were 0.5 eV too low on average. About a fifth of the library was added after this comparison: most of its magnets, ordered alloys and semimetals, every crystal of over 24 atoms, and those with Pr, Nd or a noble gas. Eleven electron barriers with those metals, seven of them Cr's, were then 0.77 eV off, or 0.43 without Cr on BN, which was 2.2 eV too low. Three more were stopped unfinished.", "properties": {"electron barrier": {"bar": "missed, with an error in a change of substrate of 0.63 eV, against a bar of 0.40 and 1.31 for predicting no change", "least_change_taken_as_resolved": "0.65 eV"}, "hole barrier": {"bar": "missed, with an error in a change of substrate of 0.80 eV, against a bar of 0.40 and 1.71 for predicting no change", "least_change_taken_as_resolved": "0.8 eV"}}, "failed": {"a barrier's change between two metals on one substrate": "an error of 0.44 eV, against a bar of 0.40 and 0.38 for predicting no change", "work of separation": "an error in a change of 1.04 J/m², against a bar of 0.45 and 0.54 for predicting no change"}}, "warnings": ["The 4f electrons of Nd are held in the core, as for a trivalent atom, by pslibrary's PAW files with an added f projector that was set by agreement with VASP.", "Nothing tests how far the two crystals would react in time, or whether this interface could be grown. Other faces, endings or oxygen contents can give very different values."], "caution": "Some of these results are doubtful; see the notes after them.", "substrate": {"formula": "Ba3TiS5", "space_group": "I4/mcm", "lattice_lengths_A": [8.427, 8.427, 13.868], "face": "(001)", "cells_in_the_ending": 1, "outer_planes_before_relaxing": "Ba₂S, S₄ at 2.1 Å (the cut goes through a plane of Ba₄S₂, and leaves it partly filled, with Ba₂S)", "on_the_relaxed_bare_face": "each element's outermost atom lies at a depth of 0.0 Å for S, 0.3 Å for Ba and 3.6 Å for Ti", "hse06_gap_eV": 2.2, "r2scan_rvv10_gap_without_spin_orbit_coupling_eV": 1.65, "spin_orbit_coupling_included": true, "bare_ionisation_energy_eV": 3.75, "bare_electron_affinity_eV": 1.55}, "film": {"formula": "NdS", "space_group": "Fm-3m", "lattice_lengths_A": [5.735, 5.735, 5.735], "face": "(100)", "cells_in_the_ending": 1, "outer_planes_before_relaxing": "NdS, NdS at 2.9 Å", "on_the_relaxed_bare_face": "each element's outermost atom lies at a depth of 0.0 Å for S and 0.3 Å for Nd", "note": "The lattice lengths are the unstrained crystal's, and the bare levels the strained film's.", "bare_work_function_eV": 2.39}, "fit": "4 cells of NdS(100) on 1 of Ba₃TiS₅(001), with [01-1] along [100], in 71.0 Å² and 94 atoms; the film is strained by +3.9% and +3.9% in the plane and −1.0% along its normal", "values": {"electron_barrier_eV": 0.3, "hole_barrier_eV": 1.9, "work_of_separation_J_per_m2": 0.64, "shortest_distance_across_A": 2.71, "interface_dipole_eV": 0.54}, "standard_errors": {}, "definitions": {"electron_barrier_eV": "The substrate's conduction edge less the Fermi level.", "hole_barrier_eV": "The Fermi level less the substrate's valence edge.", "work_of_separation_J_per_m2": "The energy to part the interface into two relaxed slabs, with the film still strained.", "shortest_distance_across_A": "The shortest distance between an atom of the substrate and one of the film.", "interface_dipole_eV": "How far joining raises the film's levels against the substrate's, from where a common vacuum level puts them."}, "search": ["the learned potential PET-MAD, with D3's dispersion, relaxed 32 placings, and has a work of separation of 0.61 J/m² for this one", "Ba₃TiS₅ ends, before relaxing and in one cell of its face, in Ba₂S, S₄ at 2.1 Å (the cut goes through a plane of Ba₄S₂, and leaves it partly filled, with Ba₂S)", "NdS ends, before relaxing and in one cell of its face, in NdS, NdS at 2.9 Å", "the potential has no spin, and was given La in place of Nd"], "other_endings": [], "bonding": "shortest distance across 2.71 Å (Nd–S, the film's atom first); contacts within 1.17 times their covalent radii and 0.7 Å of both atoms' shortest: Nd–S 1.4 per nm² at 2.71 Å, S–Ba 2.8 per nm² at 3.24–3.38 Å, Nd–Ba 1.4 per nm² at 4.03 Å", "structure": {"cell_A": [[8.427, 0.0, 0.0], [0.0, 8.427, 0.0], [0.0, 0.0, 50.4]], "symbols": "Ba Ba S S S S S Ba Ba Ti Ti S S S S Ba Ba Ba Ba S S S S S S Ba Ba Ti Ti S S S S Ba Ba Ba Ba S S S S S S Ba Ba Ti Ti S S S S Ba Ba S Nd S Nd S Nd S Nd S Nd S Nd S Nd S Nd S Nd S Nd S Nd S Nd S Nd S Nd S Nd S Nd S Nd S Nd S Nd S Nd S", "substrate_atoms": 54, "positions_from_the_learned_potential_A": [[3.47, 6.87, 7.52], [1.35, 3.05, 7.63], [3.98, 4.1, 7.24], [1.26, 5.57, 9.42], [2.66, 0.92, 9.38], [7.3, 2.8, 9.57], [5.56, 7.11, 9.63], [4.33, 4.19, 10.83], [8.39, 0.0, 11.12], [4.16, 8.4, 10.82], [0.04, 4.24, 10.81], [2.99, 7.15, 12.26], [1.36, 3.02, 12.18], [5.36, 1.31, 12.18], [7.19, 5.41, 12.25], [7.07, 2.85, 14.31], [1.36, 5.57, 14.31], [5.57, 7.07, 14.31], [2.85, 1.36, 14.31], [0.0, 0.0, 14.31], [4.21, 4.21, 14.31], [5.47, 1.26, 16.42], [7.17, 5.47, 16.42], [2.96, 7.17, 16.42], [1.26, 2.96, 16.42], [0.0, 0.0, 17.78], [4.21, 4.21, 17.78], [0.0, 4.21, 17.78], [4.21, 0.0, 17.78], [7.17, 2.96, 19.14], [5.47, 7.17, 19.14], [1.26, 5.47, 19.14], [2.96, 1.26, 19.14], [2.85, 7.07, 21.25], [5.57, 1.36, 21.25], [1.36, 2.85, 21.25], [7.07, 5.57, 21.25], [4.21, 4.21, 21.25], [0.0, 0.0, 21.25], [1.32, 5.43, 23.38], [2.98, 1.26, 23.32], [7.21, 3.01, 23.35], [5.39, 7.13, 23.39], [4.3, 4.18, 24.49], [8.38, 8.42, 24.43], [4.18, 0.02, 24.76], [0.03, 4.23, 24.78], [2.7, 7.44, 26.19], [1.33, 2.96, 26.16], [5.49, 1.35, 25.96], [7.3, 5.63, 26.07], [1.36, 5.47, 27.96], [3.24, 1.49, 27.97], [4.05, 4.29, 28.57], [8.17, 8.04, 42.92], [1.85, 5.94, 43.16], [1.85, 5.94, 40.15], [8.17, 8.04, 40.12], [8.17, 8.04, 37.22], [1.85, 5.93, 37.22], [1.84, 5.94, 34.28], [3.95, 8.04, 34.33], [8.15, 8.1, 31.55], [1.76, 5.95, 31.25], [3.96, 8.04, 42.92], [6.06, 5.94, 43.16], [6.07, 5.94, 40.15], [3.96, 8.04, 40.12], [3.96, 8.04, 37.22], [6.06, 5.93, 37.22], [6.07, 5.94, 34.32], [8.17, 8.04, 34.34], [3.97, 7.99, 31.56], [6.13, 5.96, 31.36], [8.17, 3.83, 42.92], [1.85, 1.72, 43.16], [1.85, 1.72, 40.15], [8.17, 3.83, 40.12], [8.17, 3.82, 37.22], [1.85, 1.72, 37.22], [1.84, 1.71, 34.26], [3.95, 3.83, 34.25], [8.12, 3.77, 31.55], [1.88, 1.71, 31.17], [3.96, 3.83, 42.92], [6.06, 1.72, 43.16], [6.07, 1.72, 40.15], [3.96, 3.83, 40.12], [3.96, 3.82, 37.22], [6.06, 1.72, 37.22], [6.06, 1.71, 34.3], [8.17, 3.83, 34.33], [3.98, 3.91, 31.2], [6.01, 1.7, 31.26]], "relaxed_positions_A": [[3.47, 6.87, 7.52], [1.35, 3.05, 7.63], [3.98, 4.1, 7.24], [1.26, 5.57, 9.42], [2.66, 0.92, 9.38], [7.3, 2.8, 9.57], [5.56, 7.11, 9.63], [4.33, 4.19, 10.83], [8.39, 0.0, 11.12], [4.16, 8.4, 10.82], [0.04, 4.24, 10.81], [2.99, 7.15, 12.26], [1.36, 3.02, 12.18], [5.36, 1.31, 12.18], [7.19, 5.41, 12.25], [7.07, 2.85, 14.31], [1.36, 5.57, 14.31], [5.57, 7.07, 14.31], [2.85, 1.36, 14.31], [0.0, 0.0, 14.31], [4.21, 4.21, 14.31], [5.47, 1.26, 16.42], [7.17, 5.47, 16.42], [2.96, 7.17, 16.42], [1.26, 2.96, 16.42], [0.0, 0.0, 17.78], [4.21, 4.21, 17.78], [0.0, 4.21, 17.78], [4.21, 0.0, 17.78], [7.17, 2.96, 19.14], [5.47, 7.17, 19.14], [1.26, 5.47, 19.14], [2.96, 1.26, 19.14], [2.85, 7.07, 21.25], [5.57, 1.36, 21.25], [1.36, 2.85, 21.25], [7.07, 5.57, 21.25], [4.21, 4.21, 21.25], [0.0, 0.0, 21.25], [1.32, 5.42, 23.37], [2.99, 1.27, 23.32], [7.19, 3.02, 23.35], [5.39, 7.13, 23.38], [4.3, 4.17, 24.6], [8.38, 8.42, 24.46], [4.18, 0.02, 24.77], [0.04, 4.23, 24.79], [2.69, 7.43, 26.17], [1.34, 2.93, 26.14], [5.51, 1.33, 25.97], [7.33, 5.65, 26.05], [1.37, 5.45, 28.04], [3.24, 1.46, 28.07], [4.03, 4.24, 28.55], [8.15, 8.05, 42.7], [1.83, 5.94, 42.94], [1.83, 5.94, 39.93], [8.15, 8.05, 39.91], [8.15, 8.04, 37.0], [1.83, 5.94, 37.0], [1.8, 5.95, 34.14], [3.93, 8.04, 34.22], [8.11, 8.07, 31.51], [1.75, 5.94, 31.22], [3.94, 8.05, 42.7], [6.05, 5.94, 42.94], [6.05, 5.94, 39.93], [3.94, 8.05, 39.91], [3.94, 8.04, 37.0], [6.05, 5.94, 37.0], [6.07, 5.95, 34.17], [8.16, 8.04, 34.21], [3.97, 7.97, 31.54], [6.1, 5.96, 31.29], [8.15, 3.83, 42.7], [1.83, 1.73, 42.94], [1.83, 1.73, 39.93], [8.15, 3.83, 39.91], [8.15, 3.83, 37.0], [1.83, 1.72, 37.0], [1.82, 1.71, 34.12], [3.94, 3.83, 34.14], [8.08, 3.77, 31.52], [1.85, 1.7, 31.15], [3.94, 3.83, 42.7], [6.05, 1.73, 42.94], [6.05, 1.73, 39.93], [3.94, 3.83, 39.91], [3.94, 3.83, 37.0], [6.05, 1.72, 37.0], [6.05, 1.7, 34.14], [8.15, 3.82, 34.21], [3.97, 3.92, 31.24], [6.0, 1.68, 31.21]], "largest_force_eV_per_A": 0.026}, "notes_on_the_results": {"known_limit": "Against measurements of liquid metals on crystals with a gap, this method's works of separation did worse than predicting no change. They are those of ideal, clean faces, and can be many times the measured ones, above all on diamond, SiC and nitrides. Our DFT code often warns that a k-mesh, which is shifted off Γ, lacks the crystal's symmetry. For 107 bulk crystals with that warning, the HSE06 gaps were within 0.1 eV of VASP's. Its effect on the slabs is untested. ", "warnings": ["Ba₃TiS₅'s bare levels, and so the dipole, are those of its partly filled plane, and may be far from a real surface's. So may the line-up, where the crystals hardly bond."]}, "run_times": ["structure search with the learned potential PET-MAD and D3 (94 atoms): 110 s on 16 vCPUs (AMD EPYC).", "r²SCAN+rVV10 potentials and edges of a bulk crystal in our DFT code (18 atoms): 9 s on 16 vCPUs (AMD EPYC).", "HSE06 band edges of a bulk crystal in our DFT code (18 atoms): 25 s on 16 vCPUs (Intel Xeon).", "r²SCAN+rVV10 relaxation of a slab in our DFT code, 3 runs (40 to 94 atoms): 30 to 244 s each on 16 vCPUs (AMD EPYC, Intel Xeon).", "r²SCAN+rVV10 single point of a slab in our DFT code, 3 runs (40 to 94 atoms): 23 to 107 s each on 16 vCPUs (AMD EPYC, Intel Xeon)."]}